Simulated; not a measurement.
{"property": "how strain changes a point defect's energies", "host": "bixbyite Y2O3", "formula": "Y2O3", "defect": "Ge on a site of Y paired with Zr on a site of Y", "symbol": "Ge_Y–Zr_Y", "method": "Plane-wave PAW DFT, in a supercell of 160 sites with one k-point away from Γ, Gaussian smearing of 0.01 eV and no symmetry, at 0 K and without vibrations, dispersion or spin–orbit coupling. Each charge starts from its own lowest site, structure and spin, which a search of many sites, rebonded shapes and random moves had found in r²SCAN and HSE06, without strain and with an older build. HSE06 relaxed the atoms to 0.005 eV/Å without strain, and to 0.01 at each strain of the series. DD-r²SCAN and r²SCAN each moved the atoms again, without strain. Each method has its own lattice and elastic constants, and its cutoff's middle is 510 eV in HSE06, 570 eV in DD-r²SCAN and 570 eV in r²SCAN. DD-r²SCAN is a dielectric-dependent global hybrid on r²SCAN, whose 26.7% of exact exchange is the inverse of r²SCAN's optical permittivity. Each relaxed cell was searched for lower electronic states, with an open shell's net spin held. A strained one starts from the unstrained structure and magnetic order, so another form may come lower under strain. Dipoles come from the stress less the perfect supercell's, averaged over the defect's own symmetry. Charged formation energies have Kumagai and Oba's correction, with r²SCAN's static permittivity and its slope in the strain. Their dipoles take the band edge's own slope, in place of the program's estimated offset.", "known_error": "Against measurements, and as a share of their mean size, HSE06 missed the volumes of 12 dopants in Si, Ge, GaAs and diamond by 20% on average, the pressure shifts of 16 levels in Si, Ge, GaAs and InP by 19%, and the traceless dipoles of 6 defects in Si and diamond by 26%, with every clear sign right. Most of those levels' shifts are largely the band's own. No other host was checked, and so no oxide or nitride.", "definitions": "Strain and stress are positive in tension. The conventional cell's a lies along x and its b in the plane of x and y, and tensors are listed as xx, yy, zz, yz, xz and xy. The elastic dipole is minus the formation energy's slope in the strain, with the atoms' chemical potentials fixed. The relaxation volume is that energy's slope in the pressure, where 1 Å³ is 6.24 meV/GPa. It's the crystal's change of volume at a fixed number of sites. An atom's listed neighbours are only its nearest, and may leave out bonds that are over about a tenth longer. A charged defect's values depend on where its electrons go, and have the Fermi level tied to the valence band's top unless they name the conduction band. Where a strain splits either edge, dipoles and slopes take its mean, while the series takes the highest valence state and the lowest conduction one. Under biaxial strain the crystal is a film on the named plane with a free face, and under uniaxial stress a bar along the named direction with free sides, both by linear elasticity. Slopes are for the printed orientation under each equivalent plane or direction. The series takes at each sign the one that lowers the energy most, as if the defect could turn. Each charge is oriented and turned by itself, so the difference of two charges' printed slopes needn't be a level's. The values hold only for the printed form and its copies under the host's symmetry. Any form on an unlike site or along an unlike bond wasn't strained, though it can lie close in energy and have slopes of the other sign.", "notes": ["By the search it can also take the charge +2, at which it wasn't strained.", "All the methods share a supercell and k-point that needn't have the host's symmetry. Where an unpaired electron has nearly equal orbitals to choose from, that can pick one or turn the dipole."], "host_crystal": {"space_group": "Ia-3", "a_b_c_Å": {"HSE06": [10.587, 10.587, 10.587], "DD-r²SCAN": [10.566, 10.566, 10.566], "r²SCAN": [10.609, 10.609, 10.609]}, "volume_per_atom_Å3": {"HSE06": 14.83, "DD-r²SCAN": 14.75, "r²SCAN": 14.93}, "bulk_modulus_GPa": {"HSE06": 149, "DD-r²SCAN": 156, "r²SCAN": 149}, "elastic_constants_in_HSE06_GPa": {"C11": 226, "C12": 110, "C44": 76}, "band_gap_eV": {"HSE06": 5.69, "DD-r²SCAN": 6.87, "r²SCAN": 4.67}, "gap_under_pressure_meV_per_GPa": {"HSE06": 28.9, "DD-r²SCAN": 29.2, "r²SCAN": 27.2}, "dipole_to_add_per_unit_charge_for_the_conduction_band_in_HSE06_eV": [4.3, 4.3, 4.3, 0.0, 0.0, 0.0]}, "states": [{"charge": 0, "net_spin_μB": 0, "structure_in_HSE06": {"point_group_within_0.1_Å": "1", "in_words": "One Zr has 6 O at 1.99 to 2.29 Å, and lies on a site of Y, which in the perfect crystal has 6 neighbours at a mean 2.28 Å. One Ge has 3 O at 1.99 to 2.05 Å, and lies 0.39 Å from a site of Y, which in the perfect crystal has 6 neighbours at a mean 2.28 Å. The host's other largest moves are O by 0.50 Å, O by 0.37 Å and O by 0.31 Å.", "nearest_atoms_Å": ["Zr 0.10 1.31 -1.41", "Ge -0.10 -1.30 1.41", "O -1.38 0.84 -0.16", "O 1.30 -2.48 2.22", "O -1.44 -2.14 2.62", "O -0.93 -2.37 -0.13", "O 1.57 0.28 -0.35", "O 0.99 2.90 -0.35", "O -0.88 2.84 -2.56", "O 1.38 0.56 -3.03", "O -1.33 0.04 -2.68", "O 1.33 0.53 2.96"]}, "Bader_charges_and_volumes_in_HSE06": "Zr +2.67 e and 10.7 Å³; Ge +1.34 e and 16.9 Å³; the perfect host's O -1.49 e and 16.2 Å³; the perfect host's Y +2.23 e and 12.8 Å³", "elastic_dipole_eV": {"HSE06": [-5.8, -0.6, -2.1, -0.7, -2.8, -0.2], "DD-r²SCAN": [-6.4, -0.6, -2.4, -0.9, -3.1, -0.1], "r²SCAN": [-5.9, -0.8, -2.2, -0.7, -2.8, -0.2]}, "relaxation_volume_Å3": {"HSE06": -3.0, "DD-r²SCAN": -3.2, "r²SCAN": -3.2}, "slopes_of_the_formation_energy": {"meV_per_%_of_biaxial_strain": {"(0 0 1)": {"HSE06": 44, "DD-r²SCAN": 47, "r²SCAN": 45}, "(0 1 0)": {"HSE06": 72, "DD-r²SCAN": 82, "r²SCAN": 72}, "(1 0 0)": {"HSE06": -29, "DD-r²SCAN": -34, "r²SCAN": -28}}, "meV_per_%_of_strain_under_uniaxial_stress": {"[1 1 0]": {"HSE06": 19, "DD-r²SCAN": 20, "r²SCAN": 20}, "[1 -1 0]": {"HSE06": 16, "DD-r²SCAN": 18, "r²SCAN": 16}, "[1 0 -1], [0 1 1]": {"HSE06": -4, "DD-r²SCAN": -3, "r²SCAN": -4}, "[1 0 1]": {"HSE06": 62, "DD-r²SCAN": 70, "r²SCAN": 62}, "[0 1 -1]": {"HSE06": -20, "DD-r²SCAN": -25, "r²SCAN": -20}}}}, {"charge": -1, "net_spin_μB": 1, "structure_in_HSE06": {"point_group_within_0.04_Å": "1", "in_words": "One Zr has 6 O at 1.96 to 2.24 Å, and lies on a site of Y, which in the perfect crystal has 6 neighbours at a mean 2.28 Å. One Ge has 2 O at 1.91 to 1.94 Å, and lies 0.87 Å from a site of Y, which in the perfect crystal has 6 neighbours at a mean 2.28 Å. The host's other largest moves are O by 0.71 Å, O by 0.35 Å and O by 0.34 Å. The largest moments, in μB, are 0.48 on Ge.", "nearest_atoms_Å": ["Zr -1.50 -1.17 0.24", "Ge 1.50 1.17 -0.24", "O 2.52 2.69 -0.74", "O 2.48 0.40 1.26", "O -0.38 -0.68 -1.30", "O -0.70 0.00 1.72", "O -2.84 0.23 -0.67", "O -0.16 -2.62 1.16", "O -2.94 -2.18 1.56", "O -2.53 -2.56 -1.19", "O -0.17 3.33 1.75"]}, "Bader_charges_and_volumes_in_HSE06": "Zr +2.68 e and 10.4 Å³; Ge +0.73 e and 21.8 Å³", "elastic_dipole_eV": {"HSE06": [4.2, 1.6, -1.7, 3.6, -1.6, 1.9], "DD-r²SCAN": [4.1, 1.1, -2.4, 4.0, -1.7, 2.1], "r²SCAN": [3.9, 1.2, -2.0, 3.7, -1.5, 2.1]}, "relaxation_volume_Å3": {"HSE06": 1.5, "DD-r²SCAN": 1.0, "r²SCAN": 1.1}, "relaxation_volume_with_the_Fermi_level_at_the_conduction_band_Å3": {"HSE06": -3.2, "DD-r²SCAN": -3.7, "r²SCAN": -3.2}, "slopes_of_the_formation_energy": {"meV_per_%_of_biaxial_strain": {"(0 0 1)": {"HSE06": -74, "DD-r²SCAN": -76, "r²SCAN": -71}, "(0 1 0)": {"HSE06": -10, "DD-r²SCAN": -6, "r²SCAN": -7}, "(1 0 0)": {"HSE06": 43, "DD-r²SCAN": 53, "r²SCAN": 47}}, "meV_per_%_of_strain_under_uniaxial_stress": {"[1 1 0]": {"HSE06": -53, "DD-r²SCAN": -56, "r²SCAN": -54}, "[1 -1 0]": {"HSE06": -7, "DD-r²SCAN": -5, "r²SCAN": -4}, "[1 0 -1]": {"HSE06": -23, "DD-r²SCAN": -22, "r²SCAN": -21}, "[1 0 1]": {"HSE06": 15, "DD-r²SCAN": 17, "r²SCAN": 16}, "[0 1 -1]": {"HSE06": 60, "DD-r²SCAN": 69, "r²SCAN": 63}, "[0 1 1]": {"HSE06": -26, "DD-r²SCAN": -26, "r²SCAN": -26}}}}, {"charge": -2, "net_spin_μB": 0, "structure_in_HSE06": {"point_group_within_0.1_Å": "1", "in_words": "One Zr has 6 O at 1.96 to 2.25 Å, and lies on a site of Y, which in the perfect crystal has 6 neighbours at a mean 2.28 Å. One Ge has 2 O at 1.99 to 2.03 Å, and lies 0.85 Å from a site of Y, which in the perfect crystal has 6 neighbours at a mean 2.28 Å. The host's other largest moves are O by 0.71 Å, O by 0.46 Å, O by 0.43 Å and O by 0.39 Å.", "nearest_atoms_Å": ["Zr -1.48 -1.16 0.25", "Ge 1.48 1.16 -0.25", "O -0.36 -0.68 -1.29", "O 2.53 2.76 -0.78", "O 2.50 0.36 1.32", "O -0.74 -0.04 1.79", "O -2.83 0.24 -0.67", "O -0.15 -2.62 1.16", "O -2.93 -2.19 1.56", "O -2.52 -2.55 -1.19", "O -0.60 2.97 -1.54", "O -0.22 3.42 1.80"]}, "Bader_charges_and_volumes_in_HSE06": "Zr +2.67 e and 10.4 Å³; Ge +0.21 e and 24.9 Å³", "elastic_dipole_eV": {"HSE06": [7.5, 6.1, 2.2, 4.2, -2.4, 0.7], "DD-r²SCAN": [7.2, 5.7, 1.5, 4.7, -2.5, 0.9], "r²SCAN": [6.9, 5.6, 1.7, 4.4, -2.5, 0.9]}, "relaxation_volume_Å3": {"HSE06": 5.7, "DD-r²SCAN": 4.9, "r²SCAN": 5.1}, "relaxation_volume_with_the_Fermi_level_at_the_conduction_band_Å3": {"HSE06": -3.6, "DD-r²SCAN": -4.5, "r²SCAN": -3.6}, "slopes_of_the_formation_energy": {"meV_per_%_of_biaxial_strain": {"(0 0 1)": {"HSE06": -113, "DD-r²SCAN": -114, "r²SCAN": -108}, "(0 1 0)": {"HSE06": -38, "DD-r²SCAN": -30, "r²SCAN": -30}, "(1 0 0)": {"HSE06": -10, "DD-r²SCAN": 0, "r²SCAN": -3}}, "meV_per_%_of_strain_under_uniaxial_stress": {"[1 1 0], [0 1 1]": {"HSE06": -54, "DD-r²SCAN": -56, "r²SCAN": -54}, "[1 -1 0]": {"HSE06": -37, "DD-r²SCAN": -35, "r²SCAN": -32}, "[1 0 -1]": {"HSE06": -44, "DD-r²SCAN": -42, "r²SCAN": -42}, "[1 0 1]": {"HSE06": 14, "DD-r²SCAN": 18, "r²SCAN": 17}, "[0 1 -1]": {"HSE06": 46, "DD-r²SCAN": 56, "r²SCAN": 51}}}}], "levels": [{"transition": "(0/-1)", "notes": ["These charges' lowest forms are different centres, on unlike sites, along unlike axes or with their parts exchanged. So this level and its shifts hold only if the defect can move from one to the other."], "above_the_valence_band_eV": {"HSE06": 4.84, "DD-r²SCAN": 5.48, "r²SCAN": 4.0}, "growth_of_its_distance_from_the_valence_band_meV_per_GPa": {"HSE06": 28, "DD-r²SCAN": 26, "r²SCAN": 27}, "growth_of_its_distance_from_the_conduction_band_meV_per_GPa": {"HSE06": 1, "DD-r²SCAN": 3, "r²SCAN": 0}}, {"transition": "(-1/-2)", "above_the_valence_band_eV": {"HSE06": 5.09, "DD-r²SCAN": 5.95, "r²SCAN": 4.34}, "growth_of_its_distance_from_the_valence_band_meV_per_GPa": {"HSE06": 26, "DD-r²SCAN": 24, "r²SCAN": 25}, "growth_of_its_distance_from_the_conduction_band_meV_per_GPa": {"HSE06": 3, "DD-r²SCAN": 5, "r²SCAN": 2}}], "agreement_of_the_methods": "Each of the defect's volumes and slopes has 3 methods. Of the 31 that aren't close to zero, they differ on the sign of 1 (the biaxial slope for the charge -2 on (1 0 0)), and their range is a median 13% of the largest size. They agree on the order of the charges' volumes.", "series_in_HSE06": {"hydrostatic_pressure": {"volume_change_%": [-1.5, 0.0, 1.5], "pressure_GPa": [2.31, 0.0, -2.16], "band_gap_eV": [5.75, 5.685, 5.621], "charge_0": {"change_in_formation_energy_meV": [-47, 0, 37], "mean_distance_from_Zr_to_its_5_nearest_O_Å": [2.1, 2.108, 2.116], "mean_distance_from_Ge_to_its_3_nearest_O_Å": [2.013, 2.014, 2.014]}, "charge_-1": {"change_in_formation_energy_meV": [15, 0, -23], "mean_distance_from_Zr_to_its_4_nearest_O_Å": [2.077, 2.084, 2.091], "mean_distance_from_Ge_to_its_2_nearest_O_Å": [1.918, 1.924, 1.93]}, "charge_-2": {"change_in_formation_energy_meV": [71, 0, -81], "mean_distance_from_Zr_to_its_4_nearest_O_Å": [2.075, 2.082, 2.088], "mean_distance_from_Ge_to_its_2_nearest_O_Å": [1.998, 2.011, 2.022]}, "(0/-1)_between_different_centres_above_the_valence_band_eV": [4.905, 4.842, 4.781], "(-1/-2)_above_the_valence_band_eV": [5.15, 5.094, 5.037]}, "biaxial_strain_on_(0 0 1)_unless_another_is_named": {"strain_%": [-2.0, -1.0, 0.0, 1.0, 2.0], "stress_GPa": [-4.82, -2.34, 0.0, 2.22, 4.31], "volume_change_per_unit_strain": 1.02, "band_gap_eV": [5.732, 5.714, 5.685, 5.617, 5.537], "rise_of_the_valence_top_beyond_its_mean_slope_meV": [33, 13, 0, 23, 56], "charge_0": {"plane": ["(0 1 0)", "(0 1 0)", null, "(1 0 0)", "(1 0 0)"], "change_in_formation_energy_meV": [-167, -78, 0, -38, -91], "mean_distance_from_Zr_to_its_5_nearest_O_Å": [2.097, 2.102, 2.108, 2.112, 2.115], "mean_distance_from_Ge_to_its_3_nearest_O_Å": [1.991, 2.003, 2.014, 2.006, 1.998]}, "charge_-1": {"plane": ["(1 0 0)", "(1 0 0)", null, "(0 0 1)", "(0 0 1)"], "change_in_formation_energy_meV": [-132, -60, 0, -101, -221], "mean_distance_from_Zr_to_its_4_nearest_O_Å": [2.076, 2.08, 2.084, 2.086, 2.087], "mean_distance_from_Ge_to_its_2_nearest_O_Å": [1.903, 1.913, 1.924, 1.924, 1.924]}, "charge_-2": {"plane": ["(1 0 0)", "(1 0 0)", null, "(0 0 1)", "(0 0 1)"], "change_in_formation_energy_meV": [-68, -22, 0, -163, -359], "mean_distance_from_Zr_to_its_4_nearest_O_Å": [2.073, 2.078, 2.082, 2.083, 2.084], "mean_distance_from_Ge_to_its_2_nearest_O_Å": [1.976, 1.993, 2.011, 2.013, 2.013]}, "(0/-1)_between_different_centres_above_the_valence_band_eV": [4.877, 4.86, 4.842, 4.779, 4.712], "(-1/-2)_above_the_valence_band_eV": [5.158, 5.132, 5.094, 5.032, 4.956]}, "uniaxial_stress_along_[1 1 0]_unless_another_is_named": {"strain_%": [-1.0, 0.0, 1.0], "stress_GPa": [-1.86, 0.0, 1.8], "volume_change_per_unit_strain": 0.41, "band_gap_eV": [5.696, 5.685, 5.658], "rise_of_the_valence_top_beyond_its_mean_slope_meV": [5, 0, 8], "charge_0": {"direction": ["[1 0 1]", null, "[0 1 -1]"], "change_in_formation_energy_meV": [-65, 0, -23], "mean_distance_from_Zr_to_its_5_nearest_O_Å": [2.107, 2.108, 2.109], "mean_distance_from_Ge_to_its_3_nearest_O_Å": [2.007, 2.014, 2.008]}, "charge_-1": {"direction": ["[0 1 -1]", null, "[1 1 0]"], "change_in_formation_energy_meV": [-68, 0, -61], "mean_distance_from_Zr_to_its_4_nearest_O_Å": [2.082, 2.084, 2.083], "mean_distance_from_Ge_to_its_2_nearest_O_Å": [1.915, 1.924, 1.925]}, "charge_-2": {"direction": ["[0 1 -1]", null, "[1 1 0]"], "change_in_formation_energy_meV": [-61, 0, -73], "mean_distance_from_Zr_to_its_4_nearest_O_Å": [2.079, 2.082, 2.08], "mean_distance_from_Ge_to_its_2_nearest_O_Å": [1.997, 2.011, 2.012]}, "(0/-1)_between_different_centres_above_the_valence_band_eV": [4.839, 4.842, 4.804], "(-1/-2)_above_the_valence_band_eV": [5.102, 5.094, 5.083]}}, "run_times": ["HSE06 relaxation and search for lower states of the perfect supercell, in the DFT code (160 atoms): 39 s on one H200.", "HSE06 relaxation and search for lower states, in the DFT code, 3 runs (160 atoms): 39 to 49 s each on one H100.", "HSE06 relaxations and searches for lower states under strain of the perfect supercell, in the DFT code, 5 runs (160 atoms): 63 to 134 s each on one H200.", "HSE06 relaxations and searches for lower states under strain of the perfect supercell, in the DFT code, 2 runs (160 atoms): 76 to 123 s each on one H100.", "HSE06 relaxations and searches for lower states under strain, in the DFT code, 3 runs (160 atoms): 254 to 360 s each on one H100.", "DD-r²SCAN relaxation and search for lower states of the perfect supercell, in the DFT code (160 atoms): 51 s on one H200.", "DD-r²SCAN relaxation and search for lower states, in the DFT code, 3 runs (160 atoms): 58 to 104 s each on one H100.", "r²SCAN relaxation and search for lower states of the perfect supercell, in the DFT code (160 atoms): 117 s on 16 vCPUs (AMD EPYC).", "r²SCAN relaxation and search for lower states, in the DFT code, 3 runs (160 atoms): 251 to 577 s each on 16 vCPUs (AMD EPYC 9755, Intel Xeon 6975P-C)."]}